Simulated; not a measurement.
{"material": "Pnma CaSc₂O₄(001) on Pm-3m LaAlO₃(110)", "family": "junctions of semiconductors and insulators", "design": {"substrate": "LaAlO3 Pm-3m", "film": "CaSc2O4", "fit": 1}, "method": "One abrupt interface between two stoichiometric slabs in vacuum, at 0 K, with the film strained to the substrate. Indices are on the axes of each space group's standard setting. Each crystal was relaxed beforehand in r²SCAN+rVV10 in VASP. The learned potential PET-MAD ranked its faces and endings, and with D3 chose the arrangement, and but for magnetic metals and some other magnets set the film's thinning and inner displacements and each slab's far face, which DFT holds as they are. r²SCAN+rVV10 in our DFT code (PAW, 480 eV, dipole correction) relaxed up to 6 Å on each side of the interface, and the same atoms of each slab alone, for up to three pairs of endings. The values are those of the pair with the highest work of separation less the cost of its two cuts, which is the potential's less what the bare slabs gain in DFT. Band edges are those of the unstrained bulk crystals in HSE06, plus any spin–orbit shift from r²SCAN in VASP, lined up by the atoms' potentials in each slab's middle, and followed to the interface along any field there.", "check_against_measurements": {"summary": "The valence offsets were compared with published measurements on 103 pairs, whatever face was measured, and the conduction offsets on 40, many of them derived from measured gaps. They were 0.91 and 0.93 eV off (root mean square). Half of the valence offsets were within 0.38 eV, but 19 missed by over 1 eV, and the worst by 3.9 eV. Sorted afterwards, those with a face that is said to be made neutral by a partly filled plane, or with a warning of a field, did no better than predicting no change, and those with a gap of over 6 eV were about 1.2 eV off. The work and the dipole are unchecked. About a fifth of the library was added after this comparison: most of its magnets, ordered alloys and semimetals, every crystal of over 24 atoms, and those with Pr, Nd or a noble gas.", "properties": {"valence offset": {"bar": "missed, with a mean error in a change of 0.92 eV, against a bar of 0.35 and 1.76 for predicting no change", "least_change_taken_as_resolved": "0.95 eV"}, "conduction offset": {"bar": "missed, with a mean error in a change of 0.70 eV, against a bar of 0.35 and 1.42 for predicting no change", "least_change_taken_as_resolved": "0.95 eV"}}}, "warnings": ["Only those faces of CaSc₂O₄ that have small cells were tried, so it may have one of lower energy.", "Nothing tests how far the two crystals would react in time, or whether this interface could be grown. Other faces, endings or oxygen contents can give very different values."], "caution": "Some of these results are doubtful; see the notes after them.", "substrate": {"formula": "LaAlO3", "space_group": "Pm-3m", "lattice_lengths_A": [3.775, 3.775, 3.775], "face": "(110)", "cells_in_the_ending": 1, "outer_planes_before_relaxing": "O, LaAlO at 1.3 Å, O₂ at 2.7 Å (the cut goes through a plane of O₂, and leaves it partly filled, with O)", "on_the_relaxed_bare_face": "each element's outermost atom lies at a depth of 0.0 Å for O, 0.9 Å for La and 1.1 Å for Al", "hse06_gap_eV": 4.87, "r2scan_rvv10_gap_without_spin_orbit_coupling_eV": 4.0, "spin_orbit_coupling_included": true, "bare_ionisation_energy_eV": 7.39, "bare_electron_affinity_eV": 2.53}, "film": {"formula": "CaSc2O4", "space_group": "Pnma", "lattice_lengths_A": [9.422, 3.139, 11.103], "face": "(001)", "cells_in_the_ending": 1, "outer_planes_before_relaxing": "O, CaO at 0.6 Å, Sc₂ at 1.2 Å, O at 1.6 Å", "on_the_relaxed_bare_face": "each element's outermost atom lies at a depth of 0.0 Å for O, 0.8 Å for Ca and 0.9 Å for Sc", "note": "The lattice lengths are the unstrained crystal's, and the bare levels the strained film's.", "hse06_gap_eV": 5.2, "r2scan_rvv10_gap_without_spin_orbit_coupling_eV": 3.99, "spin_orbit_coupling_included": false, "bare_ionisation_energy_eV": 6.81, "bare_electron_affinity_eV": 1.61}, "fit": "2 cells of CaSc₂O₄(001) on 3 of LaAlO₃(110), with [010] along [1-11], in 60.5 Å² and 217 atoms; the film is strained by +4.1% and −1.9% in the plane and −0.7% along its normal", "values": {"valence_offset_eV": 0.06, "conduction_offset_eV": 0.38, "work_of_separation_J_per_m2": 1.75, "shortest_distance_across_A": 1.85, "interface_dipole_eV": -0.53, "alignment": "between types I and II, as the two valence edges are nearly level"}, "standard_errors": {}, "definitions": {"valence_offset_eV": "The film's valence edge less the substrate's.", "conduction_offset_eV": "The film's conduction edge less the substrate's.", "work_of_separation_J_per_m2": "The energy to part the interface into two relaxed slabs, with the film still strained.", "shortest_distance_across_A": "The shortest distance between an atom of the substrate and one of the film.", "interface_dipole_eV": "How far joining raises the film's levels against the substrate's, from where a common vacuum level puts them."}, "search": ["the learned potential PET-MAD, with D3's dispersion, relaxed 32 placings, and has a work of separation of 1.99 J/m² for this one", "LaAlO₃ ends, before relaxing and in one cell of its face, in O, LaAlO at 1.3 Å, O₂ at 2.7 Å (the cut goes through a plane of O₂, and leaves it partly filled, with O)", "CaSc₂O₄ ends, before relaxing and in one cell of its face, in O, CaO at 0.6 Å, Sc₂ at 1.2 Å, O at 1.6 Å"], "other_endings": [], "bonding": "shortest distance across 1.85 Å (O–Al, the film's atom first); contacts within 1.17 times their covalent radii and 0.7 Å of both atoms' shortest: O–Al 3.3 per nm² at 1.85–2.01 Å, Sc–O 8.3 per nm² at 2.11–2.45 Å, Ca–O 5.0 per nm² at 2.12–2.80 Å, O–La 5.0 per nm² at 2.24–2.46 Å", "structure": {"cell_A": [[3.775, 5.338, 0.0], [-7.55, 5.338, 0.0], [0.0, 0.0, 53.76]], "symbols": "O La Al O O O La Al O O O La Al O O O La Al O O O La Al O O O La Al O O O La Al O O O La Al O O O La Al O O O La Al O O O La Al O O O La Al O O O La Al O O O La Al O O O La Al O O O La Al O O O La Al O O O La Al O O O La Al O O O La Al O O O La Al O O O O Ca Sc Sc O O O O Sc Sc Ca O O O O Ca Sc Sc O O O O Sc Sc Ca O O O O Ca Sc Sc O O O O Sc Sc Ca O O O O Ca Sc Sc O O O O Sc Sc Ca O O O O Ca Sc Sc O O O O Sc Sc Ca O O O O Ca Sc Sc O O O O Sc Sc Ca O O O O Ca Sc Sc O O O O Sc Sc Ca O O O O Ca Sc Sc O O O O Sc Sc Ca O O", "substrate_atoms": 105, "positions_from_the_learned_potential_A": [[-5.66, 4.32, 6.91], [-3.77, 10.61, 7.87], [-1.89, 8.16, 7.98], [-3.77, 7.87, 7.81], [-1.89, 6.62, 9.11], [-1.89, 9.23, 9.43], [-3.78, 7.99, 10.62], [-5.66, 5.34, 10.59], [0.0, 0.02, 10.59], [-5.66, 4.06, 12.0], [-1.89, 6.72, 11.88], [-3.77, 5.34, 13.27], [-1.89, 8.01, 13.27], [-3.77, 8.01, 13.27], [-1.89, 6.67, 14.6], [-5.66, 4.0, 14.6], [-3.77, 8.01, 15.94], [-1.89, 5.34, 15.94], [-3.77, 5.34, 15.94], [-1.89, 9.34, 17.27], [-1.89, 6.67, 17.27], [-3.77, 5.34, 18.6], [-1.89, 8.01, 18.6], [-3.77, 8.01, 18.6], [-1.87, 6.66, 19.91], [-1.88, 9.3, 19.95], [-3.88, 8.03, 21.39], [-1.91, 5.35, 21.21], [-3.78, 5.25, 21.19], [-1.91, 9.33, 22.7], [-2.09, 6.68, 22.57], [-3.75, 5.38, 23.9], [-1.92, 7.98, 24.01], [-3.87, 8.07, 24.15], [-1.94, 9.06, 25.54], [1.89, 4.32, 6.91], [0.0, 5.28, 7.87], [1.89, 2.82, 7.98], [0.0, 2.53, 7.81], [-5.66, 6.62, 9.11], [1.89, 3.9, 9.43], [-0.0, 2.65, 10.62], [1.89, 5.34, 10.59], [0.0, 5.36, 10.59], [1.89, 4.06, 12.0], [-5.66, 6.72, 11.88], [0.0, 0.0, 13.27], [1.89, 2.67, 13.27], [0.0, 2.67, 13.27], [-5.66, 6.67, 14.6], [1.89, 4.0, 14.6], [0.0, 2.67, 15.94], [-5.66, 5.34, 15.94], [0.0, 0.0, 15.94], [1.89, 4.0, 17.27], [-5.66, 6.67, 17.27], [0.0, 0.0, 18.6], [-5.66, 8.01, 18.6], [0.0, 2.67, 18.6], [-5.67, 6.66, 19.92], [1.84, 4.02, 19.95], [0.09, 2.67, 21.23], [-5.67, 5.3, 21.26], [-3.76, 10.62, 21.22], [1.86, 3.98, 22.61], [-5.63, 6.6, 22.56], [-7.28, 5.62, 24.02], [2.02, 3.35, 24.42], [0.33, 2.72, 24.48], [1.9, 5.17, 24.92], [-1.89, 4.32, 6.91], [-3.77, 5.28, 7.87], [-1.89, 2.82, 7.98], [0.0, 7.87, 7.81], [1.89, 6.62, 9.11], [-1.89, 3.9, 9.43], [-0.0, 7.99, 10.62], [-1.89, 5.34, 10.59], [-3.77, 5.36, 10.59], [-1.89, 4.06, 12.0], [-1.89, 1.38, 11.88], [0.0, 5.34, 13.27], [-1.89, 2.67, 13.27], [-3.77, 2.67, 13.27], [-1.89, 1.33, 14.6], [-1.89, 4.0, 14.6], [-0.0, 8.01, 15.94], [1.89, 5.34, 15.94], [0.0, 5.34, 15.94], [-1.89, 4.0, 17.27], [-1.89, 1.33, 17.27], [0.0, 5.34, 18.6], [-1.89, 2.67, 18.6], [-0.0, 8.01, 18.6], [-1.89, 1.36, 19.98], [-1.83, 4.03, 19.89], [-0.08, 8.01, 21.19], [1.92, 5.36, 21.34], [0.01, 5.45, 21.36], [-1.84, 3.97, 22.48], [-1.58, 1.38, 22.69], [-0.23, 5.28, 23.92], [-2.04, 2.72, 23.75], [-0.02, 7.8, 23.8], [-1.97, 3.84, 25.05], [-0.19, 3.06, 46.85], [-1.54, 6.02, 46.28], [-6.05, 7.21, 46.08], [-3.34, 5.28, 45.77], [0.13, 4.84, 45.97], [-3.71, 7.56, 45.72], [1.64, 3.77, 44.76], [-1.29, 3.83, 44.37], [-3.58, 5.46, 43.81], [0.19, 2.8, 43.41], [-3.79, 7.61, 43.47], [-1.25, 5.81, 43.04], [-5.7, 6.96, 42.76], [0.73, 4.42, 42.24], [-3.08, 7.11, 41.56], [-1.96, 4.33, 41.08], [-5.08, 8.52, 40.86], [0.0, 4.95, 40.39], [-3.58, 5.46, 40.38], [0.19, 2.79, 40.03], [-5.1, 6.54, 39.42], [-2.27, 6.53, 38.94], [-0.01, 4.95, 38.32], [-3.78, 7.62, 37.97], [0.19, 2.79, 37.96], [-2.29, 4.56, 37.5], [2.15, 3.41, 37.27], [-4.29, 5.97, 36.8], [-0.51, 3.3, 36.04], [-1.63, 6.08, 35.57], [-6.06, 7.23, 35.34], [-3.59, 5.46, 34.88], [-0.0, 4.95, 34.87], [-3.78, 7.62, 34.52], [1.51, 3.86, 33.9], [-1.32, 3.87, 33.42], [-3.58, 5.46, 32.81], [0.19, 2.79, 32.45], [-3.78, 7.62, 32.45], [-1.3, 5.85, 31.98], [-5.74, 6.99, 31.76], [0.7, 4.44, 31.28], [-3.05, 7.13, 30.57], [-1.92, 4.34, 29.98], [-5.03, 8.45, 29.72], [0.06, 4.91, 29.36], [-3.64, 5.49, 29.52], [0.19, 2.8, 28.92], [-5.16, 6.43, 28.63], [-2.18, 6.75, 27.95], [0.08, 4.94, 27.17], [-3.44, 7.72, 26.55], [0.16, 2.71, 26.82], [-2.24, 4.8, 26.91], [2.2, 3.19, 26.4], [-4.2, 5.93, 26.01], [1.7, 5.73, 46.85], [-3.43, 3.35, 46.28], [-4.16, 9.88, 46.08], [-1.45, 7.95, 45.77], [-1.76, 2.17, 45.97], [-5.6, 4.89, 45.72], [-0.25, 1.1, 44.76], [0.6, 6.5, 44.37], [-1.69, 8.13, 43.81], [2.08, 5.47, 43.41], [-5.67, 4.94, 43.47], [-3.14, 3.14, 43.04], [-3.81, 9.63, 42.76], [-1.16, 1.75, 42.24], [-4.96, 4.44, 41.56], [-0.07, 7.0, 41.08], [-6.96, 5.85, 40.86], [-1.89, 2.28, 40.39], [-1.7, 8.13, 40.38], [2.08, 5.46, 40.03], [-3.21, 9.21, 39.42], [-4.15, 3.87, 38.94], [-1.89, 2.28, 38.32], [-5.67, 4.95, 37.97], [2.08, 5.46, 37.96], [-0.4, 7.23, 37.5], [0.26, 0.75, 37.27], [-2.4, 8.64, 36.8], [1.38, 5.97, 36.04], [-3.51, 3.41, 35.57], [-4.18, 9.9, 35.34], [-1.7, 8.13, 34.88], [-1.89, 2.28, 34.87], [-5.67, 4.95, 34.52], [-0.38, 1.19, 33.9], [0.57, 6.54, 33.42], [-1.69, 8.13, 32.81], [2.08, 5.46, 32.45], [-5.66, 4.95, 32.45], [-3.19, 3.18, 31.98], [-3.85, 9.66, 31.76], [-1.19, 1.77, 31.28], [-4.93, 4.39, 30.62], [-0.05, 6.98, 30.04], [-7.01, 5.85, 29.88], [-1.89, 2.27, 29.34], [-1.68, 8.13, 29.38], [2.1, 5.4, 29.05], [-3.19, 9.22, 28.3], [-4.08, 3.88, 28.06], [-1.86, 2.13, 27.27], [-5.59, 5.07, 27.14], [2.21, 5.28, 27.0], [-0.26, 7.47, 26.58], [0.29, 0.7, 26.43], [-1.84, 6.54, 25.17]], "relaxed_positions_A": [[-5.66, 4.32, 6.91], [-3.77, 10.61, 7.87], [-1.89, 8.16, 7.98], [-3.77, 7.87, 7.81], [-1.89, 6.62, 9.11], [-1.89, 9.23, 9.43], [-3.78, 7.99, 10.62], [-5.66, 5.34, 10.59], [0.0, 0.02, 10.59], [-5.66, 4.06, 12.0], [-1.89, 6.72, 11.88], [-3.77, 5.34, 13.27], [-1.89, 8.01, 13.27], [-3.77, 8.01, 13.27], [-1.89, 6.67, 14.6], [-5.66, 4.0, 14.6], [-3.77, 8.01, 15.94], [-1.89, 5.34, 15.94], [-3.77, 5.34, 15.94], [-1.89, 9.34, 17.27], [-1.89, 6.67, 17.27], [-3.77, 5.34, 18.6], [-1.89, 8.01, 18.6], [-3.77, 8.01, 18.6], [-1.87, 6.67, 19.92], [-1.88, 9.31, 19.96], [-3.87, 8.02, 21.38], [-1.91, 5.35, 21.22], [-3.78, 5.25, 21.2], [-1.91, 9.32, 22.71], [-2.1, 6.68, 22.58], [-3.76, 5.33, 23.93], [-1.93, 7.97, 24.01], [-3.87, 8.09, 24.18], [-1.92, 9.09, 25.53], [1.89, 4.32, 6.91], [0.0, 5.28, 7.87], [1.89, 2.82, 7.98], [0.0, 2.53, 7.81], [-5.66, 6.62, 9.11], [1.89, 3.9, 9.43], [-0.0, 2.65, 10.62], [1.89, 5.34, 10.59], [0.0, 5.36, 10.59], [1.89, 4.06, 12.0], [-5.66, 6.72, 11.88], [0.0, 0.0, 13.27], [1.89, 2.67, 13.27], [0.0, 2.67, 13.27], [-5.66, 6.67, 14.6], [1.89, 4.0, 14.6], [0.0, 2.67, 15.94], [-5.66, 5.34, 15.94], [0.0, 0.0, 15.94], [1.89, 4.0, 17.27], [-5.66, 6.67, 17.27], [0.0, 0.0, 18.6], [-5.66, 8.01, 18.6], [0.0, 2.67, 18.6], [-5.67, 6.67, 19.93], [1.83, 4.02, 19.95], [0.08, 2.67, 21.24], [-5.66, 5.3, 21.27], [-3.76, 10.62, 21.22], [1.85, 3.99, 22.62], [-5.63, 6.6, 22.59], [-7.29, 5.58, 24.02], [2.0, 3.33, 24.42], [0.29, 2.72, 24.48], [1.88, 5.16, 24.94], [-1.89, 4.32, 6.91], [-3.77, 5.28, 7.87], [-1.89, 2.82, 7.98], [0.0, 7.87, 7.81], [1.89, 6.62, 9.11], [-1.89, 3.9, 9.43], [-0.0, 7.99, 10.62], [-1.89, 5.34, 10.59], [-3.77, 5.36, 10.59], [-1.89, 4.06, 12.0], [-1.89, 1.38, 11.88], [0.0, 5.34, 13.27], [-1.89, 2.67, 13.27], [-3.77, 2.67, 13.27], [-1.89, 1.33, 14.6], [-1.89, 4.0, 14.6], [0.0, 8.01, 15.94], [1.89, 5.34, 15.94], [0.0, 5.34, 15.94], [-1.89, 4.0, 17.27], [-1.89, 1.33, 17.27], [0.0, 5.34, 18.6], [-1.89, 2.67, 18.6], [0.0, 8.01, 18.6], [-1.89, 1.36, 19.99], [-1.83, 4.04, 19.9], [-0.07, 8.01, 21.2], [1.92, 5.36, 21.34], [0.01, 5.46, 21.38], [-1.83, 3.96, 22.49], [-1.58, 1.37, 22.7], [-0.22, 5.3, 23.92], [-2.01, 2.72, 23.77], [-0.01, 7.81, 23.8], [-2.0, 3.85, 25.06], [-0.19, 3.06, 46.88], [-1.54, 6.02, 46.3], [-6.05, 7.21, 46.1], [-3.34, 5.29, 45.8], [0.13, 4.85, 45.99], [-3.71, 7.56, 45.74], [1.64, 3.77, 44.78], [-1.29, 3.83, 44.39], [-3.58, 5.46, 43.84], [0.19, 2.8, 43.43], [-3.79, 7.61, 43.5], [-1.25, 5.81, 43.06], [-5.7, 6.96, 42.79], [0.73, 4.42, 42.27], [-3.08, 7.11, 41.58], [-1.96, 4.33, 41.11], [-5.08, 8.52, 40.88], [0.0, 4.95, 40.42], [-3.58, 5.46, 40.41], [0.19, 2.79, 40.05], [-5.1, 6.55, 39.44], [-2.27, 6.54, 38.96], [-0.01, 4.95, 38.35], [-3.78, 7.62, 37.99], [0.19, 2.8, 37.98], [-2.29, 4.57, 37.52], [2.15, 3.42, 37.3], [-4.29, 5.97, 36.82], [-0.51, 3.3, 36.07], [-1.63, 6.09, 35.59], [-6.06, 7.23, 35.37], [-3.59, 5.46, 34.9], [-0.0, 4.95, 34.89], [-3.78, 7.62, 34.54], [1.51, 3.86, 33.92], [-1.32, 3.88, 33.45], [-3.58, 5.46, 32.83], [0.19, 2.79, 32.48], [-3.78, 7.62, 32.47], [-1.3, 5.85, 32.0], [-5.74, 7.0, 31.78], [0.7, 4.44, 31.3], [-3.05, 7.13, 30.59], [-1.92, 4.34, 29.99], [-5.03, 8.44, 29.74], [0.06, 4.92, 29.38], [-3.64, 5.49, 29.54], [0.19, 2.8, 28.94], [-5.17, 6.43, 28.65], [-2.18, 6.76, 27.96], [0.08, 4.93, 27.2], [-3.44, 7.73, 26.56], [0.16, 2.71, 26.84], [-2.23, 4.81, 26.94], [2.19, 3.18, 26.42], [-4.19, 5.95, 26.05], [1.7, 5.73, 46.88], [-3.43, 3.35, 46.3], [-4.16, 9.88, 46.1], [-1.45, 7.96, 45.8], [-1.76, 2.18, 45.99], [-5.6, 4.89, 45.74], [-0.25, 1.1, 44.78], [0.6, 6.5, 44.39], [-1.69, 8.13, 43.84], [2.08, 5.47, 43.43], [-5.67, 4.94, 43.5], [-3.14, 3.14, 43.06], [-3.81, 9.63, 42.79], [-1.16, 1.75, 42.27], [-4.96, 4.44, 41.58], [-0.07, 7.0, 41.11], [-6.96, 5.85, 40.88], [-1.89, 2.28, 40.42], [-1.7, 8.13, 40.41], [2.08, 5.46, 40.05], [-3.21, 9.21, 39.44], [-4.15, 3.87, 38.96], [-1.89, 2.28, 38.35], [-5.67, 4.95, 37.99], [2.08, 5.46, 37.98], [-0.4, 7.23, 37.52], [0.26, 0.75, 37.3], [-2.4, 8.64, 36.82], [1.38, 5.97, 36.07], [-3.51, 3.42, 35.59], [-4.18, 9.9, 35.37], [-1.7, 8.13, 34.9], [-1.89, 2.28, 34.89], [-5.67, 4.95, 34.54], [-0.38, 1.19, 33.92], [0.57, 6.55, 33.45], [-1.69, 8.13, 32.83], [2.08, 5.46, 32.48], [-5.66, 4.95, 32.47], [-3.19, 3.18, 32.0], [-3.85, 9.67, 31.78], [-1.19, 1.77, 31.3], [-4.93, 4.4, 30.64], [-0.05, 6.98, 30.06], [-7.01, 5.85, 29.91], [-1.88, 2.27, 29.36], [-1.68, 8.14, 29.4], [2.1, 5.4, 29.07], [-3.19, 9.23, 28.31], [-4.08, 3.89, 28.08], [-1.86, 2.13, 27.29], [-5.6, 5.08, 27.16], [2.21, 5.27, 27.02], [-0.25, 7.48, 26.58], [0.28, 0.7, 26.44], [-1.84, 6.55, 25.19]], "largest_force_eV_per_A": 0.034}, "notes_on_the_results": {"warnings": ["LaAlO₃'s bare levels, and so the dipole, are those of its partly filled plane, and may be far from a real surface's. So may the line-up, where the crystals hardly bond.", "The joined cell has rearranged, moving an atom of O in CaSc₂O₄ by 2.2 Å, and another search could end elsewhere.", "The crystals have begun to react or mix, and the values include that. These atoms have lost at least half of their shortest bonds to their own crystal, and are bonded to the other: 1 O of CaSc₂O₄ (from Sc to Al)."]}, "run_times": ["structure search with the learned potential PET-MAD and D3 (217 atoms): 1,258 s on 16 vCPUs (AMD EPYC).", "r²SCAN+rVV10 potentials and edges of a bulk crystal in our DFT code, 2 runs (5 to 28 atoms): 4 to 17 s each on 16 vCPUs (AMD EPYC, Intel Xeon).", "HSE06 band edges of a bulk crystal in our DFT code (5 atoms): 5 s on 16 vCPUs (AMD EPYC).", "HSE06 band edges of a bulk crystal in our DFT code (28 atoms): 17 s on 60 vCPUs (AMD EPYC).", "r²SCAN+rVV10 relaxation of a slab in our DFT code, 3 runs (105 to 217 atoms): 109 to 327 s each on 16 vCPUs (AMD EPYC).", "r²SCAN+rVV10 single point of a slab in our DFT code, 3 runs (105 to 217 atoms): 58 to 318 s each on 16 vCPUs (AMD EPYC, Intel Xeon)."]}